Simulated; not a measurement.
{"property": "how strain changes a point defect's energies", "host": "zinc-blende ZnSe", "formula": "ZnSe", "defect": "a vacancy of Se", "symbol": "v_Se", "method": "Plane-wave PAW DFT, in a supercell of 256 sites with one k-point away from Γ, Gaussian smearing of 0.01 eV and no symmetry, at 0 K and without vibrations, dispersion or spin–orbit coupling. Each charge starts from its own lowest site, structure and spin, which a search of many sites, rebonded shapes and random moves had found in r²SCAN and HSE06, without strain and with an older build. Other low shapes or spins were tried again here, and any that came lower was taken. HSE06 relaxed the atoms to 0.005 eV/Å without strain, and to 0.01 at each strain of the series. DD-r²SCAN and r²SCAN each moved the atoms again, without strain. Each method has its own lattice and elastic constants, and its cutoff's middle is 390 eV in HSE06, 450 eV in DD-r²SCAN and 450 eV in r²SCAN. DD-r²SCAN is a dielectric-dependent global hybrid on r²SCAN, whose 15.6% of exact exchange is the inverse of r²SCAN's optical permittivity. G₀W₀ gives only the slope of the host's gap, on r²SCAN's orbitals and lattice and among 6×6×6 k-points. Each relaxed cell was searched for lower electronic states. A strained one starts from the unstrained structure and magnetic order, so another form may come lower under strain. Dipoles come from the stress less the perfect supercell's, averaged over the defect's own symmetry. Charged formation energies have Kumagai and Oba's correction, with r²SCAN's static permittivity and its slope in the strain. Their dipoles take the band edge's own slope, in place of the program's estimated offset.", "known_error": "Against measurements, and as a share of their mean size, HSE06 missed the volumes of 12 dopants in Si, Ge, GaAs and diamond by 20% on average, the pressure shifts of 16 levels in Si, Ge, GaAs and InP by 19%, and the traceless dipoles of 6 defects in Si and diamond by 26%, with every clear sign right. Most of those levels' shifts are largely the band's own. No other host was checked, and so no oxide or nitride.", "definitions": "Strain and stress are positive in tension. The conventional cell's a lies along x and its b in the plane of x and y, and tensors are listed as xx, yy, zz, yz, xz and xy. The elastic dipole is minus the formation energy's slope in the strain, with the atoms' chemical potentials fixed. The relaxation volume is that energy's slope in the pressure, where 1 Å³ is 6.24 meV/GPa. It's the crystal's change of volume at a fixed number of sites. An atom's listed neighbours are only its nearest, and may leave out bonds that are over about a tenth longer. So these volumes and the series leave out the new site that a vacancy's atom may take elsewhere, which its formation volume and enthalpy would include. A charged defect's values depend on where its electrons go, and have the Fermi level tied to the valence band's top unless they name the conduction band. Where a strain splits either edge, dipoles and slopes take its mean, while the series takes the highest valence state and the lowest conduction one. Under biaxial strain the crystal is a film on the named plane with a free face, and under uniaxial stress a bar along the named direction with free sides, both by linear elasticity. Slopes are for the printed orientation under each equivalent plane or direction. The series takes at each sign the one that lowers the energy most, as if the defect could turn. Each charge is oriented and turned by itself, so the difference of two charges' printed slopes needn't be a level's.", "notes": [], "host_crystal": {"space_group": "F-43m", "a_b_c_Å": {"HSE06": [5.701, 5.701, 5.701], "DD-r²SCAN": [5.664, 5.664, 5.664], "r²SCAN": [5.667, 5.667, 5.667]}, "volume_per_atom_Å3": {"HSE06": 23.16, "DD-r²SCAN": 22.71, "r²SCAN": 22.74}, "bulk_modulus_GPa": {"HSE06": 62, "DD-r²SCAN": 67, "r²SCAN": 65}, "elastic_constants_in_HSE06_GPa": {"C11": 87, "C12": 50, "C44": 40}, "band_gap_eV": {"HSE06": 2.34, "DD-r²SCAN": 2.82, "r²SCAN": 1.88}, "gap_under_pressure_meV_per_GPa": {"HSE06": 72.1, "DD-r²SCAN": 69.9, "r²SCAN": 65.6, "G₀W₀": 77.5}, "dipole_to_add_per_unit_charge_for_the_conduction_band_in_HSE06_eV": [4.5, 4.5, 4.5, 0.0, 0.0, 0.0]}, "states": [{"charge": 2, "net_spin_μB": 0, "structure_in_HSE06": {"point_group_within_0.04_Å": "-43m", "in_words": "A site of Se, which in the perfect crystal has 4 neighbours at a mean 2.47 Å, is empty, with 4 Zn at 3.10 Å from its middle. The host's other largest moves are Zn by 0.63 Å, Zn by 0.63 Å, Zn by 0.63 Å and Zn by 0.63 Å.", "nearest_atoms_Å": ["Zn -1.79 1.79 1.79", "Zn 1.79 -1.79 1.79", "Zn -1.79 -1.79 -1.79", "Zn 1.79 1.79 -1.79"]}, "elastic_dipole_eV": {"HSE06": [9.6, 9.6, 9.6, 0.0, 0.0, 0.0], "DD-r²SCAN": [9.9, 9.9, 9.9, 0.0, 0.0, 0.0], "r²SCAN": [9.8, 9.8, 9.8, 0.0, 0.0, 0.0]}, "relaxation_volume_Å3": {"HSE06": 24.6, "DD-r²SCAN": 23.7, "r²SCAN": 24.1}, "relaxation_volume_with_the_Fermi_level_at_the_conduction_band_Å3": {"HSE06": 47.7, "DD-r²SCAN": 46.1, "r²SCAN": 45.2}, "slopes_of_the_formation_energy": {"meV_per_%_of_biaxial_strain": {"(0 0 1), (0 1 0), (1 0 0)": {"HSE06": -81, "DD-r²SCAN": -81, "r²SCAN": -81}}, "meV_per_%_of_strain_under_uniaxial_stress": {"[1 1 0], [1 -1 0], [1 0 -1], [0 1 1], [0 1 -1], [1 0 1]": {"HSE06": -41, "DD-r²SCAN": -41, "r²SCAN": -41}}}}, {"charge": 0, "net_spin_μB": 0, "structure_in_HSE06": {"point_group_within_0.04_Å": "3m", "in_words": "A site of Se, which in the perfect crystal has 4 neighbours at a mean 2.47 Å, is empty, with 3 Zn at 1.92 Å and 1 Zn at 2.97 Å from its middle. The host's other largest moves are Zn by 0.58 Å, Zn by 0.58 Å, Zn by 0.58 Å and Zn by 0.49 Å.", "nearest_atoms_Å": ["Zn -1.17 -1.17 -0.96", "Zn -1.18 0.96 1.18", "Zn 0.96 -1.18 1.18", "Zn 1.71 1.71 -1.71"]}, "elastic_dipole_eV": {"HSE06": [-9.1, -9.1, -9.1, -2.6, -2.6, 2.6], "DD-r²SCAN": [-10.1, -10.1, -10.1, -2.6, -2.6, 2.6], "r²SCAN": [-10.2, -10.2, -10.2, -2.7, -2.7, 2.7]}, "relaxation_volume_Å3": {"HSE06": -23.4, "DD-r²SCAN": -24.1, "r²SCAN": -25.0}, "slopes_of_the_formation_energy": {"meV_per_%_of_biaxial_strain": {"(0 0 1), (0 1 0), (1 0 0)": {"HSE06": 77, "DD-r²SCAN": 83, "r²SCAN": 84}}, "meV_per_%_of_strain_under_uniaxial_stress": {"[1 1 0], [1 0 -1], [0 1 -1]": {"HSE06": 13, "DD-r²SCAN": 16, "r²SCAN": 16}, "[1 -1 0], [0 1 1], [1 0 1]": {"HSE06": 64, "DD-r²SCAN": 68, "r²SCAN": 69}}}}], "levels": [{"transition": "(+2/0)", "above_the_valence_band_eV": {"HSE06": 1.58, "DD-r²SCAN": 1.62, "r²SCAN": 1.05}, "growth_of_its_distance_from_the_valence_band_meV_per_GPa": {"HSE06": -150, "DD-r²SCAN": -149, "r²SCAN": -154}, "growth_of_its_distance_from_the_conduction_band_meV_per_GPa": {"HSE06": 222, "DD-r²SCAN": 219, "r²SCAN": 219}}], "agreement_of_the_methods": "Each of the defect's volumes and slopes has 3 methods. Of the 10 that aren't close to zero, they agree on every sign, and their range is a median 5% of the largest size. They agree on the order of the charges' volumes.", "series_in_HSE06": {"hydrostatic_pressure": {"volume_change_%": [-1.5, 0.0, 1.5], "pressure_GPa": [0.97, 0.0, -0.9], "band_gap_eV": [2.405, 2.338, 2.271], "charge_+2": {"change_in_formation_energy_meV": [142, 0, -145], "the_same_at_the_conduction_band_meV": [277, 0, -278], "mean_distance_from_an_empty_site_of_Se_to_its_neighbours_Å": [3.069, 3.099, 3.131]}, "charge_0": {"change_in_formation_energy_meV": [-145, 0, 127], "mean_distance_from_an_empty_site_of_Se_to_its_neighbours_Å": [2.141, 2.181, 2.219]}, "(+2/0)_above_the_valence_band_eV": [1.437, 1.581, 1.716]}, "biaxial_strain_on_(0 0 1)_unless_another_is_named": {"strain_%": [-2.0, -1.0, 0.0, 1.0, 2.0], "stress_GPa": [-1.68, -0.82, 0.0, 0.77, 1.49], "volume_change_per_unit_strain": 0.85, "band_gap_eV": [2.349, 2.346, 2.338, 2.247, 2.16], "rise_of_the_valence_top_beyond_its_mean_slope_meV": [60, 28, 0, 51, 98], "what_spin–orbit_coupling_would_add_to_that_rise_meV": [1, 0, 0, -23, -39], "charge_+2": {"change_in_formation_energy_meV": [256, 132, 0, 15, 11], "the_same_at_the_conduction_band_meV": [279, 148, 0, -166, -344], "mean_distance_from_an_empty_site_of_Se_to_its_neighbours_Å": [3.067, 3.083, 3.099, 3.118, 3.137]}, "charge_0": {"change_in_formation_energy_meV": [-180, -83, 0, 70, 127], "mean_distance_from_an_empty_site_of_Se_to_its_neighbours_Å": [2.141, 2.16, 2.181, 2.204, 2.231]}, "(+2/0)_above_the_valence_band_eV": [1.363, 1.473, 1.581, 1.608, 1.639]}, "uniaxial_stress_along_[1 1 0]_unless_another_is_named": {"strain_%": [-1.0, 0.0, 1.0], "stress_GPa": [-0.81, 0.0, 0.78], "volume_change_per_unit_strain": 0.43, "band_gap_eV": [2.31, 2.338, 2.292], "rise_of_the_valence_top_beyond_its_mean_slope_meV": [45, 0, 26], "what_spin–orbit_coupling_would_add_to_that_rise_meV": [-20, 0, -5], "charge_+2": {"change_in_formation_energy_meV": [127, 0, 7], "the_same_at_the_conduction_band_meV": [71, 0, -84], "mean_distance_from_an_empty_site_of_Se_to_its_neighbours_Å": [3.092, 3.099, 3.109]}, "charge_0": {"direction": ["[1 -1 0]", null, "[1 1 0]"], "change_in_formation_energy_meV": [-67, 0, 10], "mean_distance_from_an_empty_site_of_Se_to_its_neighbours_Å": [2.175, 2.181, 2.196]}, "(+2/0)_above_the_valence_band_eV": [1.484, 1.581, 1.582]}}, "run_times": ["r²SCAN relaxation and search for lower states of the perfect supercell, in the DFT code (256 atoms): 343 s on 32 vCPUs (Intel Xeon).", "r²SCAN relaxation, in the DFT code, 5 runs (255 atoms): 245 to 1,404 s each on 16 vCPUs (AMD EPYC, AMD EPYC 9755, Intel Xeon).", "HSE06 relaxation and search for lower states of the perfect supercell, in the DFT code (256 atoms): 89 s on one H100.", "HSE06 relaxation and search for lower states, in the DFT code, 2 runs (255 atoms): 95 to 96 s each on one H100.", "HSE06 relaxations and searches for lower states under strain of the perfect supercell, in the DFT code, 4 runs (256 atoms): 170 to 328 s each on one H100.", "HSE06 relaxations and searches for lower states under strain, in the DFT code, 2 runs (255 atoms): 696 to 712 s each on one H100.", "DD-r²SCAN relaxation and search for lower states of the perfect supercell, in the DFT code (256 atoms): 132 s on one H100.", "DD-r²SCAN relaxation and search for lower states, in the DFT code, 2 runs (255 atoms): 133 to 138 s each on one H100.", "r²SCAN relaxation and search for lower states, in the DFT code, 2 runs (255 atoms): 505 to 594 s each on 32 vCPUs (AMD EPYC 9755, Intel Xeon)."]}